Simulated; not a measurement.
{"property": "nucleation of a metal on a surface: a small cluster, flat against heaped", "metal": "Cu", "atoms": 2, "substrate": "bare rutile TiO₂(110)", "series": ["Cu clusters on bare rutile TiO₂(110), by the number of atoms", "Clusters of 2 atoms on bare rutile TiO₂(110), by the metal", "Clusters of 2 Cu atoms, by the substrate"], "slab": "The slab was cut from the bulk crystal, with 3 trilayers, of which the lowest is held. Its back has split water, which stands in for the crystal below. Its cell has 126 atoms. Binding on this face swings with the number of layers. The slab's highest filled level lies in its lower half, about 0.3 eV inside the upper half's gap.", "method": "Plane-wave PAW DFT, with a dipole correction, a 2×2 k-mesh and 0.03 eV of Gaussian smearing, from which the energies are extrapolated to none. r²SCAN+rVV10 (cutoff 570 eV) chose the structures. PBEsol (510 eV) and rev-vdW-DF2 (510 eV) relaxed those again wherever they give a value, with no wider search. All are on r²SCAN+rVV10's lattice. HSE06+D3(BJ) (510 eV) gives single points on r²SCAN+rVV10's structures. In the DFT code each final energy had a search for lower electronic states with collinear spins, which doesn't try every magnetic order. There is no spin–orbit, zero-point or thermal term, and no vibrations were calculated. The free atom is in each method's lowest state, which needn't be the real atom's.", "search": "The learned potentials PET-MAD-S v1.6.0 and PET-OMat-S v1.0.0 (with D3) and a third one relaxed 350 random, grown and altered starts, and any that split or came within 4.3 Å of its periodic image was dropped. r²SCAN+rVV10 at 450 eV on a 1×1 k-mesh shifted off Γ began to relax 14 of their low structures, and went on with 6, of which 2 had the full settings. A potential also chose some of the relaxations' steps, but every structure here ends on DFT's own forces (at most 0.06 eV/Å, or 0.08 in the other relaxed methods).", "definitions": "A cluster is heaped if an atom sits on top of others, or stands over 1.2 Å above one and clearly further from the slab, so an upright one counts. Any other is called flat, and can be tilted, puckered or even three-dimensional. Either may be a saddle. One under which a bond of the slab has parted counts apart, as reacted. Reactions, alloying and defects weren't searched for. But for their difference, the energies are of the lower of flat and heaped, and a positive binding is a gain.", "known_errors": "This method missed our own marks against measurements. In r²SCAN+rVV10, dimers' binding on metals had a median error of 47% (0.09 eV; always guessing the measured median gives 34%), too strong in 6 of 14, with the right sign in 10 of 11 changes over 0.1 eV. Lone atoms' binding, nearly all on metals, had a median error of 26% (0.53 eV; always guessing the measured median gives 15%), too strong in 21 of 26, with the right sign in 48 of 62 changes over 0.1 eV. Whether the flat cluster of six is the lower gave the observed wetting in 50 of 59 pairs, and wrongly said 'wets' in 9 and 'does not wet' in 0, while guessing that metals alone are wetted gets 50. No nitride, silica or passivated face was among these. A search of twice the effort from another seed, on 25 random pairs of this sort, ended over 0.1 eV lower for 8 of 129 structures and as much higher for 1 (by at most 1.2 eV, or 11% of that one's binding against free atoms). It found 6 forms that the first hadn't, and missed 3. With a denser mesh (and a metal one layer thicker) or a wider sheet, the binding per atom of 12 clusters of four against free atoms moved by at most 0.09 eV (2%). Heaped less flat moved by at most 0.11 eV (10% of its mean size), but for one case whose new search missed the lowest heap, by 2.0 eV.", "doubts": ["Some of these results are doubtful; see the notes after them."], "energies_eV": {"heaped less flat, for the whole cluster (positive if flat is lower)": {"r²SCAN+rVV10": 1.38, "PBEsol": 1.12, "rev-vdW-DF2": 1.02, "HSE06+D3(BJ)": 1.48}, "binding per atom, against lone adatoms": {"r²SCAN+rVV10": 0.46, "PBEsol": 0.3, "rev-vdW-DF2": 0.37, "HSE06+D3(BJ)": 0.7}, "binding of the last atom, against a lone adatom": {"r²SCAN+rVV10": 0.92, "PBEsol": 0.61, "rev-vdW-DF2": 0.74, "HSE06+D3(BJ)": 1.41}, "energy per atom over the bulk metal": {"r²SCAN+rVV10": 1.57, "PBEsol": 1.63, "rev-vdW-DF2": 1.4}, "binding per atom, against free atoms": {"r²SCAN+rVV10": 2.56, "PBEsol": 2.45, "rev-vdW-DF2": 2.2, "HSE06+D3(BJ)": 2.15}}, "agreement_on_the_sign": {"heaped less flat, for the whole cluster (positive if flat is lower)": "all 4 methods agree", "binding per atom, against lone adatoms": "all 4 methods agree"}, "changes_of_form": ["Of the heaped structures that r²SCAN+rVV10 followed, 4 became flat. So the one that is given may be barely stable, or a saddle."], "structures_in_r²SCAN+rVV10": {"surface_cell_ang": [[10.97, 0.0], [3.31, 10.46]], "flat": {"shape": "a line", "raised_atoms": 0, "distances_between_neighbours_ang": [2.34], "each_atom's_nearest_in_the_slab_ang": ["O 2.02", "O 2.02"], "heights_over_the_clean_slab's_highest_atom_but_H_ang": [0.91, 0.91], "largest_move_of_a_slab_atom_but_H_ang": 0.25, "bader_charge_e": 0.45, "atoms'_Hirshfeld_moments_muB": [0.0, 0.0], "moment_of_the_cell_muB": 0.0, "highest_filled_and_lowest_empty_level_on_the_mesh_from_the_vacuum_eV": [-5.86, -4.85], "binding_within_the_cluster_lifted_off_and_frozen_eV": 2.16, "binding_of_that_frozen_cluster_to_the_slab_eV": 2.97, "distance_to_its_periodic_image_ang": 9.8, "atoms_from_its_middle_ang": ["Cu 0.69 -0.94 0.00", "Cu -0.69 0.95 0.00"], "nearest_slab_atoms_ang": ["O 1.77 -2.42 -0.87", "O -1.77 2.42 -0.87", "Ti 0.00 0.00 -2.17", "O 0.51 1.91 -2.16", "O -1.97 0.09 -2.16", "O 1.97 -0.09 -2.17", "O -0.51 -1.91 -2.17", "Ti 3.13 -1.73 -2.01", "Ti 0.71 -3.51 -2.01", "Ti -0.71 3.51 -2.01", "Ti -3.13 1.73 -2.01"]}, "heaped": {"shape": "a line", "raised_atoms": 1, "distances_between_neighbours_ang": [2.2], "each_atom's_nearest_in_the_slab_ang": ["O 1.98, O 1.98", "O 3.84"], "heights_over_the_clean_slab's_highest_atom_but_H_ang": [1.38, 3.58], "largest_move_of_a_slab_atom_but_H_ang": 0.16, "bader_charge_e": 0.39, "atoms'_Hirshfeld_moments_muB": [0.1, 0.2], "moment_of_the_cell_muB": 0.1, "work_function_eV": 5.12, "binding_within_the_cluster_lifted_off_and_frozen_eV": 2.26, "binding_of_that_frozen_cluster_to_the_slab_eV": 1.48, "distance_to_its_periodic_image_ang": 11.0, "atoms_from_its_middle_ang": ["Cu 0.03 -0.03 -1.10", "Cu -0.03 0.03 1.10"], "nearest_slab_atoms_ang": ["O 1.21 0.79 -2.46", "O -1.12 -0.91 -2.46", "Ti 0.05 -0.06 -3.70", "O -1.14 1.56 -3.61", "O 1.24 -1.69 -3.60"]}}, "states_in_HSE06+D3(BJ)": {"flat": {"moment_of_the_cell_muB": 0.0, "highest_filled_and_lowest_empty_level_on_the_mesh_from_the_vacuum_eV": [-6.02, -4.41]}, "heaped": {"moment_of_the_cell_muB": 0.0, "work_function_eV": 4.9}, "clean slab": {"band_edges_from_the_vacuum_on_a_2x2_mesh_through_Gamma_eV": [-8.27, -4.88]}, "D3's_part_of_heaped_less_flat_which_can_jump_with_coordination_eV": 0.36}, "lone_adatom": {"binding_against_the_free_atom_eV": {"r²SCAN+rVV10": 2.1, "PBEsol": 2.15, "rev-vdW-DF2": 1.83, "HSE06+D3(BJ)": 1.45}, "in_r²SCAN+rVV10": {"each_atom's_nearest_in_the_slab_ang": ["O 1.83, O 1.84"], "heights_over_the_clean_slab's_highest_atom_but_H_ang": [1.09], "largest_move_of_a_slab_atom_but_H_ang": 0.32, "bader_charge_e": 0.78, "atoms'_Hirshfeld_moments_muB": [0.0], "moment_of_the_cell_muB": 0.5, "work_function_eV": 4.33}}, "free_atom's_unpaired_electrons": {"r²SCAN+rVV10": 1.0, "PBEsol": 1.0, "rev-vdW-DF2": 1.0, "HSE06+D3(BJ)": 1.0}, "bulk_metal_cohesive_energy_eV": {"r²SCAN+rVV10": 4.14, "PBEsol": 4.08, "rev-vdW-DF2": 3.6}, "clean_slab_in_r²SCAN+rVV10": {"band_edges_from_the_vacuum_on_a_2x2_mesh_through_Gamma_eV": [-7.53, -5.3]}, "notes_on_the_results": {"doubts": ["The program questioned the state or energy of the lone adatom in HSE06+D3(BJ) (excitonic_instability) and the heaped cluster in HSE06+D3(BJ) (excitonic_instability, small_band_overlap)."]}, "run_times": ["relaxations with a learned potential, and not DFT, 5 runs (127 to 128 atoms): 1 to 17 s each on one shared H100.", "search for a cluster's structures on the learned potential PET-MAD-S v1.6.0, 2 runs (127 to 128 atoms): 573 to 824 s each on 8 vCPUs (AMD EPYC).", "search for a cluster's structures on the learned potential PET-OMat-S v1.0.0, 2 runs (127 to 128 atoms): 344 to 491 s each on 8 vCPUs (AMD EPYC, Intel Xeon).", "r²SCAN+rVV10 points of a first look at a cluster, in the DFT code, 7 runs (127 to 128 atoms): 117 to 365 s each on 8 vCPUs (AMD EPYC, Intel Xeon).", "r²SCAN+rVV10 points of a first look at a cluster (first steps chosen on PET-MAD-S v1.6.0, corrected to them), in the DFT code, 6 runs (127 to 128 atoms): 275 to 614 s each on 8 vCPUs (AMD EPYC, Intel Xeon).", "r²SCAN+rVV10 points of a first look at a cluster (first steps chosen on PET-OMat-S v1.0.0, corrected to them), in the DFT code, 9 runs (127 to 128 atoms): 153 to 393 s each on 8 vCPUs (AMD EPYC, Intel Xeon).", "r²SCAN+rVV10 points that relax a cluster (first steps chosen on PET-OMat-S v1.0.0, corrected to them), in the DFT code, 6 runs (127 to 128 atoms): 64 to 1,411 s each on 8 vCPUs (AMD EPYC, Intel Xeon).", "r²SCAN+rVV10 points that relax a cluster, in the DFT code, 2 runs (127 to 128 atoms): 95 to 1,031 s each on 8 vCPUs (AMD EPYC).", "r²SCAN+rVV10 points that relax a cluster (first steps chosen on PET-MAD-S v1.6.0, corrected to them), in the DFT code, 2 runs (127 to 128 atoms): 126 to 864 s each on 8 vCPUs (AMD EPYC).", "r²SCAN+rVV10 points that relax a cluster, with the search for lower states (first steps chosen on PET-OMat-S v1.0.0, corrected to them), in the DFT code, 2 runs (127 to 128 atoms): 291 to 1,387 s each on 16 vCPUs (AMD EPYC).", "r²SCAN+rVV10 points that relax a cluster, with the search for lower states (first steps chosen on PET-MAD-S v1.6.0, corrected to them), in the DFT code (128 atoms): 759 s on 16 vCPUs (AMD EPYC).", "PBEsol points that relax a cluster, with the search for lower states (first steps chosen on PET-OMat-S v1.0.0, corrected to them), in the DFT code, 2 runs (127 to 128 atoms): 199 to 1,222 s each on 16 vCPUs (AMD EPYC).", "rev-vdW-DF2 points that relax a cluster, with the search for lower states (first steps chosen on PET-OMat-S v1.0.0, corrected to them), in the DFT code, 2 runs (127 to 128 atoms): 549 to 597 s each on 16 vCPUs (AMD EPYC, Intel Xeon).", "HSE06+D3(BJ) single point of a cluster on its slab, with the search for lower states, in the DFT code, 3 runs (127 to 128 atoms): 68 to 187 s each on one H200.", "r²SCAN+rVV10 single points of a cluster lifted off its slab, with the search for lower states, in the DFT code, 2 runs (2 atoms): 61 to 76 s each on 8 vCPUs (Intel Xeon).", "PBEsol points that relax a cluster, with the search for lower states (first steps chosen on PET-MAD-S v1.6.0, corrected to them), in the DFT code (128 atoms): 334 s on 16 vCPUs (AMD EPYC).", "rev-vdW-DF2 points that relax a cluster, with the search for lower states (first steps chosen on PET-MAD-S v1.6.0, corrected to them), in the DFT code (128 atoms): 425 s on 16 vCPUs (AMD EPYC).", "r²SCAN+rVV10 relaxation of a clean slab (126 atoms): 274 s on 16 vCPUs (AMD EPYC).", "test of whether clusters break a slab's bonds, on the learned potential PET-MAD-S v1.6.0 (130 atoms): 295 s on 4 vCPUs (Intel Xeon).", "test of whether clusters break a slab's bonds, on the learned potential PET-OMat-S v1.0.0 (130 atoms): 234 s on 4 vCPUs (Intel Xeon).", "drawing of a cluster's random starts, 14 runs (127 to 132 atoms): 2 to 3 s each on 4 vCPUs (AMD EPYC).", "PBEsol relaxation of a clean slab, 2 runs (126 atoms): 44 to 120 s each on 16 vCPUs (AMD EPYC).", "rev-vdW-DF2 relaxation of a clean slab, 2 runs (126 atoms): 45 to 141 s each on 16 vCPUs (AMD EPYC).", "r²SCAN+rVV10 single point of a clean slab, with the search for lower states, in the DFT code (126 atoms): 204 s on 16 vCPUs (AMD EPYC).", "r²SCAN+rVV10 states of a free atom in the DFT code (1 atoms): 40 s on 8 vCPUs (AMD EPYC).", "r²SCAN+rVV10 relaxation of a bulk metal in the DFT code (1 atoms): 10 s on 8 vCPUs (AMD EPYC).", "r²SCAN+rVV10 single point of a clean slab, for its band edges, in the DFT code (126 atoms): 11 s on one H200.", "PBEsol single point of a clean slab, with the search for lower states, in the DFT code (126 atoms): 107 s on 16 vCPUs (AMD EPYC).", "PBEsol states of a free atom in the DFT code (1 atoms): 11 s on 8 vCPUs (AMD EPYC).", "PBEsol relaxation of a bulk metal in the DFT code (1 atoms): 8 s on 8 vCPUs (AMD EPYC).", "rev-vdW-DF2 single point of a clean slab, with the search for lower states, in the DFT code (126 atoms): 108 s on 16 vCPUs (AMD EPYC).", "rev-vdW-DF2 states of a free atom in the DFT code (1 atoms): 20 s on 8 vCPUs (AMD EPYC).", "rev-vdW-DF2 relaxation of a bulk metal in the DFT code (1 atoms): 8 s on 8 vCPUs (AMD EPYC).", "HSE06+D3(BJ) single point of a clean slab, with the search for lower states, in the DFT code (126 atoms): 60 s on one H200.", "HSE06+D3(BJ) states of a free atom in the DFT code (1 atoms): 29 s on 8 vCPUs (AMD EPYC).", "HSE06+D3(BJ) single point of a clean slab, for its band edges, in the DFT code (126 atoms): 9 s on one H200."]}